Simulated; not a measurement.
{"material": "amorphous Si₅₇Al₄₃ oxide", "family": "silicate, aluminate and oxynitride glasses", "design": {"Al": 43, "Mg": 0, "Sr": 0, "La": 0, "Y": 0, "Sc": 0, "Ta": 0, "Ti": 0, "nitrogen": 0}, "nominal_atomic_percent": {"Si": 20.47, "Al": 15.44, "O": 64.09}, "method": "One small cell of this glass, which a learned potential quenched from the melt. r²SCAN in the DFT code relaxed the atoms without spin, in a cell whose volume the potential had set, and HSE06 was run on the result. A gap lies between a cell's highest filled and lowest empty levels at Γ, so tail and defect states count. The formation energy is from the elements' crystals and O₂ and N₂ molecules, with no correction. The quench is many orders of magnitude faster than any real melt's, and the glass has no hydrogen or pores, so a deposited film may be denser or lighter. This composition may crystallise or unmix when it is really melted.", "check_against_measurements": "None of these values has been checked against measurements.", "atoms_in_the_cell": {"Al": 12, "O": 50, "Si": 16}, "shows_crystalline_order": false, "formation_energy_ev_per_atom": -2.984, "r2scan_gap_ev": 4.841, "hse06_gap_ev": 5.976, "relaxation": {"converged": true, "steps": 8, "energy_change_ev": -0.08, "largest_force_left_ev_per_angstrom": 0.018}, "structure_from_the_learned_potential": {"cubic_cell_side_angstrom": 10.276, "positions_angstrom": {"Al": [[10.167, 2.911, 7.939], [0.776, 0.023, 9.246], [2.399, 2.004, 9.708], [3.858, 9.406, 8.949], [6.404, 10.21, 8.307], [4.677, 3.253, 4.761], [9.774, 4.29, 4.415], [4.544, 8.986, 5.887], [6.054, 0.792, 0.621], [8.083, 4.177, 1.644], [6.348, 7.189, 2.57], [8.82, 5.497, 9.3]], "O": [[2.854, 5.757, 4.257], [9.865, 5.772, 0.351], [4.805, 9.633, 7.478], [1.887, 9.41, 2.722], [3.203, 7.826, 8.665], [0.775, 2.756, 6.491], [1.673, 6.342, 7.099], [10.243, 9.557, 7.949], [7.661, 8.98, 8.499], [6.932, 1.405, 9.466], [3.68, 3.561, 3.043], [6.06, 2.373, 4.381], [1.654, 5.143, 1.982], [1.422, 1.089, 4.476], [3.172, 9.497, 5.04], [8.699, 3.006, 4.742], [5.053, 4.83, 5.296], [9.39, 7.055, 7.764], [0.673, 1.886, 9.173], [1.253, 3.676, 4.14], [4.023, 7.194, 6.153], [10.049, 4.745, 8.148], [5.631, 7.435, 0.984], [8.572, 8.965, 6.014], [6.064, 9.11, 5.113], [6.975, 0.691, 6.781], [3.475, 3.108, 9.006], [0.557, 9.366, 0.391], [7.777, 2.658, 2.382], [9.46, 4.905, 2.714], [7.131, 0.059, 1.687], [2.561, 0.282, 9.202], [3.285, 2.647, 5.567], [7.652, 8.182, 3.087], [3.686, 0.969, 3.143], [9.942, 5.543, 5.569], [0.325, 7.413, 2.263], [9.619, 9.847, 2.617], [7.834, 0.5, 4.169], [8.484, 2.699, 7.836], [5.151, 6.974, 3.76], [2.409, 2.215, 1.154], [6.952, 5.545, 1.743], [4.007, 5.37, 7.919], [8.095, 3.831, 10.119], [5.251, 9.947, 9.838], [4.982, 4.989, 0.009], [7.232, 6.189, 9.396], [5.079, 2.076, 1.233], [6.018, 3.604, 8.358]], "Si": [[4.34, 6.164, 4.834], [7.572, 2.23, 3.924], [8.948, 8.688, 7.6], [6.155, 6.086, 0.304], [2.536, 0.053, 3.857], [7.356, 2.878, 8.92], [0.117, 5.946, 7.037], [4.602, 4.222, 8.889], [2.38, 4.582, 3.286], [0.203, 5.898, 1.796], [0.54, 9.004, 1.937], [3.723, 2.145, 2.047], [8.043, 9.695, 2.792], [3.186, 6.685, 7.563], [1.736, 2.442, 5.287], [7.323, 9.947, 5.615]]}}, "structure_relaxed_by_dft": {"cubic_cell_side_angstrom": 10.276, "positions_angstrom": {"Al": [[10.158, 2.904, 7.957], [0.796, 10.246, 9.229], [2.389, 1.979, 9.709], [3.892, 9.4, 8.921], [6.433, 10.202, 8.314], [4.69, 3.24, 4.773], [9.757, 4.29, 4.437], [4.569, 8.989, 5.862], [6.051, 0.815, 0.623], [8.06, 4.197, 1.637], [6.336, 7.215, 2.538], [8.821, 5.579, 9.275]], "O": [[2.865, 5.741, 4.252], [9.796, 5.817, 0.397], [4.838, 9.632, 7.453], [1.876, 9.442, 2.715], [3.275, 7.794, 8.654], [0.778, 2.771, 6.506], [1.682, 6.368, 7.109], [10.271, 9.52, 7.917], [7.685, 8.973, 8.523], [6.982, 1.409, 9.489], [3.656, 3.558, 3.03], [6.054, 2.318, 4.398], [1.614, 5.148, 1.993], [1.428, 1.087, 4.515], [3.169, 9.48, 5.039], [8.673, 3.017, 4.768], [5.119, 4.837, 5.219], [9.385, 7.016, 7.811], [0.666, 1.849, 9.166], [1.235, 3.679, 4.147], [4.053, 7.179, 6.13], [10.091, 4.745, 8.194], [5.638, 7.474, 0.951], [8.566, 8.908, 6.022], [6.078, 9.143, 5.084], [7.035, 0.667, 6.796], [3.463, 3.104, 9.035], [0.59, 9.299, 0.372], [7.759, 2.684, 2.397], [9.424, 4.936, 2.75], [7.051, 0.054, 1.748], [2.575, 0.257, 9.2], [3.284, 2.68, 5.584], [7.682, 8.158, 3.058], [3.687, 0.972, 3.163], [9.95, 5.533, 5.602], [0.321, 7.43, 2.306], [9.598, 9.877, 2.545], [7.87, 0.49, 4.177], [8.47, 2.752, 7.828], [5.116, 7.011, 3.719], [2.377, 2.166, 1.161], [6.919, 5.558, 1.728], [3.992, 5.312, 7.853], [8.09, 3.856, 10.125], [5.272, 9.973, 9.815], [4.943, 5.053, 10.25], [7.208, 6.198, 9.371], [5.05, 2.091, 1.223], [5.998, 3.581, 8.384]], "Si": [[4.357, 6.162, 4.798], [7.568, 2.217, 3.929], [8.951, 8.668, 7.604], [6.14, 6.111, 0.285], [2.533, 0.059, 3.874], [7.361, 2.892, 8.941], [0.138, 5.933, 7.067], [4.587, 4.219, 8.895], [2.364, 4.575, 3.283], [0.171, 5.92, 1.826], [0.538, 9.011, 1.931], [3.699, 2.135, 2.045], [8.031, 9.685, 2.782], [3.216, 6.669, 7.542], [1.736, 2.452, 5.304], [7.352, 9.93, 5.622]]}}, "run_times": ["a learned potential's quench at 7 K/ps in LAMMPS, 4 melts to a run, 4 runs (401 atoms): 3,270 to 5,185 s each on 4 vCPUs (AMD EPYC, Intel Xeon).", "a learned potential's quench of 6 small cells in LAMMPS (78 atoms): 271 s on 4 vCPUs (AMD EPYC).", "r²SCAN relaxation, 6 runs (78 atoms): 25 to 45 s each on 16 vCPUs (AMD EPYC, Intel Xeon).", "r²SCAN single point, 6 runs (78 atoms): 5 to 14 s each on 16 vCPUs (AMD EPYC, Intel Xeon).", "HSE06 single point, 6 runs (78 atoms): 13 to 21 s each on 16 vCPUs (AMD EPYC, Intel Xeon)."]}